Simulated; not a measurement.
{"material": "Pmn2₁ Cu₂MgSiS₄(010) on P-42₁m BaSe₃(100)", "family": "junctions of semiconductors and insulators", "design": {"substrate": "BaSe3", "film": "Cu2MgSiS4", "fit": 1}, "method": "One abrupt interface between two stoichiometric slabs in vacuum, at 0 K, with the film strained to the substrate. Indices are on the axes of each space group's standard setting. Each crystal was relaxed beforehand in r²SCAN+rVV10 in VASP. The learned potential PET-MAD ranked its faces and endings, and with D3 chose the arrangement, and but for magnetic metals and some other magnets set the film's thinning and inner displacements and each slab's far face, which DFT holds as they are. r²SCAN+rVV10 in our DFT code (PAW, 480 eV, dipole correction) relaxed up to 6 Å on each side of the interface, and the same atoms of each slab alone, for up to three pairs of endings. The values are those of the pair with the highest work of separation less the cost of its two cuts, which is the potential's less what the bare slabs gain in DFT. Band edges are those of the unstrained bulk crystals in HSE06, plus any spin–orbit shift from r²SCAN in VASP, lined up by the atoms' potentials in each slab's middle, and followed to the interface along any field there.", "check_against_measurements": {"summary": "The valence offsets were compared with published measurements on 103 pairs, whatever face was measured, and the conduction offsets on 40, many of them derived from measured gaps. They were 0.91 and 0.93 eV off (root mean square). Half of the valence offsets were within 0.38 eV, but 19 missed by over 1 eV, and the worst by 3.9 eV. Sorted afterwards, those with a face that is said to be made neutral by a partly filled plane, or with a warning of a field, did no better than predicting no change, and those with a gap of over 6 eV were about 1.2 eV off. The work and the dipole are unchecked. About a fifth of the library was added after this comparison: most of its magnets, ordered alloys and semimetals, every crystal of over 24 atoms, and those with Pr, Nd or a noble gas.", "properties": {"valence offset": {"bar": "missed, with a mean error in a change of 0.92 eV, against a bar of 0.35 and 1.76 for predicting no change", "least_change_taken_as_resolved": "0.95 eV"}, "conduction offset": {"bar": "missed, with a mean error in a change of 0.70 eV, against a bar of 0.35 and 1.42 for predicting no change", "least_change_taken_as_resolved": "0.95 eV"}}}, "warnings": ["Nothing tests how far the two crystals would react in time, or whether this interface could be grown. Other faces, endings or oxygen contents can give very different values."], "substrate": {"formula": "BaSe3", "space_group": "P-42_1m", "lattice_lengths_A": [7.308, 7.308, 4.229], "face": "(100)", "cells_in_the_ending": 1, "outer_planes_before_relaxing": "Se, BaSe at 1.4 Å, Se at 2.8 Å", "on_the_relaxed_bare_face": "each element's outermost atom lies at a depth of 0.0 Å for Se and 1.7 Å for Ba", "hse06_gap_eV": 1.86, "r2scan_rvv10_gap_without_spin_orbit_coupling_eV": 1.33, "spin_orbit_coupling_included": true, "bare_ionisation_energy_eV": 5.93, "bare_electron_affinity_eV": 4.07}, "film": {"formula": "Cu2MgSiS4", "space_group": "Pmn2_1", "lattice_lengths_A": [7.507, 6.385, 6.154], "face": "(010)", "cells_in_the_ending": 1, "outer_planes_before_relaxing": "Cu₂S₂, MgSiS at 1.0 Å, S at 1.3 Å", "on_the_relaxed_bare_face": "each element's outermost atom lies at a depth of 0.0 Å for S, 0.7 Å for Cu, 1.0 Å for Si and 1.3 Å for Mg", "note": "The lattice lengths are the unstrained crystal's, and the bare levels the strained film's.", "hse06_gap_eV": 3.11, "r2scan_rvv10_gap_without_spin_orbit_coupling_eV": 2.24, "spin_orbit_coupling_included": true, "bare_ionisation_energy_eV": 5.99, "bare_electron_affinity_eV": 2.88}, "fit": "2 cells of Cu₂MgSiS₄(010) on 3 of BaSe₃(100), with [100] along [010], in 92.7 Å² and 180 atoms; the film is strained by +3.1% and −2.6% in the plane and +0.2% along its normal", "values": {"valence_offset_eV": 0.1, "conduction_offset_eV": 1.35, "work_of_separation_J_per_m2": 0.42, "shortest_distance_across_A": 2.41, "interface_dipole_eV": 0.16, "alignment": "between types I and II, as the two valence edges are nearly level"}, "standard_errors": {}, "definitions": {"valence_offset_eV": "The film's valence edge less the substrate's.", "conduction_offset_eV": "The film's conduction edge less the substrate's.", "work_of_separation_J_per_m2": "The energy to part the interface into two relaxed slabs, with the film still strained.", "shortest_distance_across_A": "The shortest distance between an atom of the substrate and one of the film.", "interface_dipole_eV": "How far joining raises the film's levels against the substrate's, from where a common vacuum level puts them."}, "search": ["the learned potential PET-MAD, with D3's dispersion, relaxed 32 placings, and has a work of separation of 0.44 J/m² for this one", "BaSe₃ ends, before relaxing and in one cell of its face, in Se, BaSe at 1.4 Å, Se at 2.8 Å", "Cu₂MgSiS₄ ends, before relaxing and in one cell of its face, in Cu₂S₂, MgSiS at 1.0 Å, S at 1.3 Å"], "other_endings": [], "bonding": "shortest distance across 2.41 Å (Cu–Se, the film's atom first); contacts within 1.17 times their covalent radii and 0.7 Å of both atoms' shortest: Cu–Se 3.2 per nm² at 2.41–2.90 Å, Mg–Se 1.1 per nm² at 2.93 Å, S–Ba 1.1 per nm² at 3.34 Å", "structure": {"cell_A": [[0.0, 7.308, 0.0], [-12.686, 0.0, 0.0], [0.0, 0.0, 57.6]], "symbols": "Se Ba Se Se Se Ba Se Se Se Ba Se Se Se Ba Se Se Se Ba Se Se Se Ba Se Se Se Ba Se Se Se Ba Se Se Se Ba Se Se Se Ba Se Se Se Ba Se Se Se Ba Se Se Se Ba Se Se Se Ba Se Se Se Ba Se Se Se Ba Se Se Se Ba Se Se Se Ba Se Se Se Ba Se Se Se Ba Se Se Se Ba Se Se S S Cu Cu S Si Mg S S Mg Si S Cu Cu S S S S Cu Cu S Si Mg S S Mg Si S Cu Cu S S S S Cu Cu S Si Mg S S Mg Si S Cu Cu S S S S Cu Cu S Si Mg S S Mg Si S Cu Cu S S S S Cu Cu S Si Mg S S Mg Si S Cu Cu S S S S Cu Cu S Si Mg S S Mg Si S Cu Cu S S", "substrate_atoms": 84, "positions_from_the_learned_potential_A": [[-6.35, 2.01, 6.95], [-8.43, 0.09, 8.65], [-7.68, 3.45, 8.25], [-6.38, 4.96, 9.65], [-6.28, 1.46, 10.73], [-8.44, 3.71, 12.05], [-4.96, 0.04, 12.13], [-6.28, 5.91, 13.47], [-6.4, 2.26, 14.33], [-8.46, 0.0, 15.73], [-7.73, 3.65, 15.73], [-6.4, 5.05, 17.13], [-6.28, 1.4, 17.99], [-8.46, 3.65, 19.38], [-4.95, 0.0, 19.38], [-6.28, 5.91, 20.78], [-6.4, 2.26, 21.64], [-8.46, 0.0, 23.04], [-7.73, 3.65, 23.04], [-6.4, 5.05, 24.44], [-6.28, 1.4, 25.29], [-8.44, 3.61, 26.7], [-4.99, 7.3, 26.71], [-6.29, 5.9, 28.14], [-6.43, 2.3, 29.15], [-8.53, 7.23, 30.31], [-7.73, 3.74, 30.54], [-6.28, 5.27, 31.73], [-2.12, 2.01, 6.95], [-4.21, 0.09, 8.65], [-3.45, 3.45, 8.25], [-2.15, 4.96, 9.65], [-2.06, 1.46, 10.73], [-4.21, 3.71, 12.05], [-0.73, 0.04, 12.13], [-2.06, 5.91, 13.47], [-2.17, 2.26, 14.33], [-4.23, 0.0, 15.73], [-3.5, 3.65, 15.73], [-2.17, 5.05, 17.13], [-2.06, 1.4, 17.99], [-4.23, 3.65, 19.38], [-0.72, 0.0, 19.38], [-2.06, 5.91, 20.78], [-2.17, 2.26, 21.64], [-4.23, 0.0, 23.04], [-3.5, 3.65, 23.04], [-2.17, 5.05, 24.44], [-2.06, 1.4, 25.29], [-4.25, 3.67, 26.63], [-0.77, 7.27, 26.68], [-2.12, 5.88, 28.14], [-2.29, 2.23, 28.86], [-4.23, 0.04, 30.27], [-3.34, 3.83, 30.26], [-1.57, 4.7, 31.63], [-10.58, 2.01, 6.95], [-12.66, 0.09, 8.65], [-11.91, 3.45, 8.25], [-10.61, 4.96, 9.65], [-10.51, 1.46, 10.73], [-12.67, 3.71, 12.05], [-9.19, 0.04, 12.13], [-10.51, 5.91, 13.47], [-10.63, 2.26, 14.33], [0.0, 0.0, 15.73], [-11.96, 3.65, 15.73], [-10.63, 5.05, 17.13], [-10.51, 1.4, 17.99], [0.0, 3.65, 19.38], [-9.18, 0.0, 19.38], [-10.51, 5.91, 20.78], [-10.63, 2.26, 21.64], [0.0, 0.0, 23.04], [-11.96, 3.65, 23.04], [-10.63, 5.05, 24.44], [-10.51, 1.4, 25.29], [-12.66, 3.62, 26.71], [-9.19, 7.26, 26.65], [-10.5, 5.87, 28.08], [-10.45, 2.21, 28.94], [-12.67, 0.12, 30.09], [-12.05, 3.54, 30.14], [-10.93, 5.15, 31.58], [-0.57, 6.29, 50.65], [-0.58, 2.88, 50.65], [-11.16, 6.38, 49.96], [-11.17, 2.79, 49.96], [-9.83, 4.58, 49.77], [-1.31, 4.59, 49.62], [-1.28, 0.93, 49.37], [-10.14, 0.93, 49.26], [-0.68, 4.59, 47.55], [-10.87, 4.59, 47.5], [-10.83, 0.93, 47.23], [-0.29, 0.93, 47.13], [-7.74, 6.38, 46.34], [-7.74, 2.79, 46.34], [-10.03, 6.53, 46.24], [-10.03, 2.65, 46.24], [-0.52, 6.28, 44.2], [-0.52, 2.89, 44.2], [-10.9, 6.42, 44.11], [-10.9, 2.75, 44.11], [-9.82, 4.58, 43.26], [-1.33, 4.58, 43.17], [-1.35, 0.93, 42.99], [-10.17, 0.93, 42.91], [-0.65, 4.58, 41.14], [-10.86, 4.58, 41.06], [-10.85, 0.93, 40.88], [-0.31, 0.93, 40.79], [-7.73, 6.4, 39.93], [-7.73, 2.77, 39.94], [-10.04, 6.54, 39.85], [-10.04, 2.62, 39.85], [-0.53, 6.33, 37.79], [-0.54, 2.86, 37.79], [-10.91, 6.38, 37.71], [-10.92, 2.8, 37.72], [-9.83, 4.58, 36.78], [-1.3, 4.6, 36.81], [-1.29, 0.95, 36.39], [-10.24, 0.95, 36.54], [-0.52, 4.63, 34.82], [-10.75, 4.56, 34.42], [-10.72, 0.96, 34.45], [-0.22, 1.01, 34.08], [-7.48, 6.25, 33.59], [-7.85, 2.66, 34.02], [-9.72, 6.61, 33.57], [-9.93, 2.54, 33.34], [-6.92, 6.29, 50.65], [-6.92, 2.88, 50.65], [-4.82, 6.38, 49.96], [-4.82, 2.79, 49.96], [-3.49, 4.58, 49.77], [-7.66, 4.59, 49.62], [-7.63, 0.93, 49.37], [-3.8, 0.93, 49.26], [-7.02, 4.59, 47.55], [-4.53, 4.59, 47.5], [-4.49, 0.93, 47.23], [-6.63, 0.93, 47.13], [-1.39, 6.38, 46.34], [-1.4, 2.79, 46.34], [-3.69, 6.53, 46.24], [-3.69, 2.65, 46.24], [-6.86, 6.28, 44.2], [-6.87, 2.89, 44.2], [-4.56, 6.42, 44.11], [-4.56, 2.75, 44.11], [-3.48, 4.58, 43.26], [-7.67, 4.58, 43.17], [-7.7, 0.93, 42.99], [-3.83, 0.93, 42.91], [-7.0, 4.58, 41.14], [-4.52, 4.58, 41.06], [-4.5, 0.93, 40.88], [-6.65, 0.93, 40.79], [-1.38, 6.4, 39.93], [-1.39, 2.77, 39.94], [-3.69, 6.54, 39.85], [-3.7, 2.62, 39.85], [-6.87, 6.28, 37.81], [-6.87, 2.83, 37.83], [-4.56, 6.4, 37.71], [-4.56, 2.76, 37.71], [-3.45, 4.58, 36.83], [-7.68, 4.55, 36.86], [-7.74, 0.9, 36.55], [-3.78, 0.93, 36.57], [-6.9, 4.49, 34.89], [-4.45, 4.52, 34.58], [-4.43, 0.95, 34.54], [-6.58, 0.87, 34.34], [-1.47, 6.44, 33.84], [-1.48, 3.02, 33.53], [-3.68, 6.57, 33.48], [-3.69, 2.55, 33.39]], "relaxed_positions_A": [[-6.35, 2.01, 6.95], [-8.43, 0.09, 8.65], [-7.68, 3.45, 8.25], [-6.38, 4.96, 9.65], [-6.28, 1.46, 10.73], [-8.44, 3.71, 12.05], [-4.96, 0.04, 12.13], [-6.28, 5.91, 13.47], [-6.4, 2.26, 14.33], [-8.46, 0.0, 15.73], [-7.73, 3.65, 15.73], [-6.4, 5.05, 17.13], [-6.28, 1.4, 17.99], [-8.46, 3.65, 19.38], [-4.95, 0.0, 19.38], [-6.28, 5.91, 20.78], [-6.4, 2.26, 21.64], [-8.46, 0.0, 23.04], [-7.73, 3.65, 23.04], [-6.4, 5.05, 24.44], [-6.28, 1.4, 25.29], [-8.44, 3.62, 26.72], [-4.96, 7.31, 26.69], [-6.28, 5.93, 28.13], [-6.44, 2.32, 29.13], [-8.55, 7.23, 30.31], [-7.77, 3.75, 30.5], [-6.3, 5.25, 31.72], [-2.12, 2.01, 6.95], [-4.21, 0.09, 8.65], [-3.45, 3.45, 8.25], [-2.15, 4.96, 9.65], [-2.06, 1.46, 10.73], [-4.21, 3.71, 12.05], [-0.73, 0.04, 12.13], [-2.06, 5.91, 13.47], [-2.17, 2.26, 14.33], [-4.23, 0.0, 15.73], [-3.5, 3.65, 15.73], [-2.17, 5.05, 17.13], [-2.06, 1.4, 17.99], [-4.23, 3.65, 19.38], [-0.72, 0.0, 19.38], [-2.06, 5.91, 20.78], [-2.17, 2.26, 21.64], [-4.23, 0.0, 23.04], [-3.5, 3.65, 23.04], [-2.17, 5.05, 24.44], [-2.06, 1.4, 25.29], [-4.26, 3.67, 26.65], [-0.74, 7.28, 26.67], [-2.11, 5.92, 28.11], [-2.31, 2.22, 28.84], [-4.23, 0.05, 30.3], [-3.39, 3.81, 30.25], [-1.61, 4.68, 31.58], [-10.58, 2.01, 6.95], [-12.66, 0.09, 8.65], [-11.91, 3.45, 8.25], [-10.61, 4.96, 9.65], [-10.51, 1.46, 10.73], [-12.67, 3.71, 12.05], [-9.19, 0.04, 12.13], [-10.51, 5.91, 13.47], [-10.63, 2.26, 14.33], [0.0, 0.0, 15.73], [-11.96, 3.65, 15.73], [-10.63, 5.05, 17.13], [-10.51, 1.4, 17.99], [0.0, 3.65, 19.38], [-9.18, 0.0, 19.38], [-10.51, 5.91, 20.78], [-10.63, 2.26, 21.64], [0.0, 0.0, 23.04], [-11.96, 3.65, 23.04], [-10.63, 5.05, 24.44], [-10.51, 1.4, 25.29], [-12.66, 3.62, 26.73], [-9.18, 7.28, 26.64], [-10.51, 5.9, 28.06], [-10.45, 2.24, 28.95], [-12.69, 0.15, 30.11], [-12.09, 3.58, 30.11], [-10.96, 5.16, 31.57], [-0.57, 6.28, 50.66], [-0.58, 2.87, 50.66], [-11.16, 6.37, 49.98], [-11.17, 2.78, 49.98], [-9.84, 4.57, 49.79], [-1.31, 4.58, 49.64], [-1.28, 0.92, 49.38], [-10.14, 0.92, 49.28], [-0.68, 4.58, 47.57], [-10.88, 4.58, 47.52], [-10.84, 0.92, 47.25], [-0.29, 0.92, 47.15], [-7.74, 6.37, 46.35], [-7.74, 2.78, 46.36], [-10.03, 6.52, 46.25], [-10.03, 2.64, 46.25], [-0.52, 6.27, 44.21], [-0.53, 2.88, 44.21], [-10.9, 6.41, 44.13], [-10.91, 2.74, 44.13], [-9.82, 4.57, 43.27], [-1.33, 4.57, 43.18], [-1.35, 0.92, 43.0], [-10.17, 0.92, 42.92], [-0.66, 4.57, 41.15], [-10.87, 4.57, 41.08], [-10.85, 0.92, 40.89], [-0.31, 0.92, 40.8], [-7.73, 6.39, 39.95], [-7.74, 2.76, 39.95], [-10.04, 6.53, 39.87], [-10.04, 2.61, 39.86], [-0.53, 6.33, 37.8], [-0.53, 2.86, 37.8], [-10.91, 6.38, 37.72], [-10.92, 2.8, 37.73], [-9.82, 4.58, 36.79], [-1.29, 4.6, 36.82], [-1.28, 0.95, 36.4], [-10.23, 0.94, 36.54], [-0.53, 4.61, 34.82], [-10.75, 4.56, 34.43], [-10.7, 0.95, 34.45], [-0.2, 1.01, 34.08], [-7.47, 6.25, 33.58], [-7.83, 2.67, 34.0], [-9.71, 6.59, 33.56], [-9.92, 2.55, 33.34], [-6.92, 6.28, 50.66], [-6.92, 2.87, 50.66], [-4.82, 6.37, 49.98], [-4.83, 2.78, 49.98], [-3.49, 4.57, 49.79], [-7.66, 4.58, 49.64], [-7.63, 0.92, 49.38], [-3.8, 0.92, 49.28], [-7.02, 4.58, 47.57], [-4.53, 4.58, 47.52], [-4.49, 0.92, 47.25], [-6.64, 0.92, 47.15], [-1.4, 6.37, 46.35], [-1.4, 2.78, 46.36], [-3.69, 6.52, 46.25], [-3.69, 2.64, 46.25], [-6.86, 6.27, 44.21], [-6.87, 2.88, 44.21], [-4.56, 6.41, 44.13], [-4.56, 2.74, 44.13], [-3.48, 4.57, 43.27], [-7.67, 4.57, 43.18], [-7.7, 0.92, 43.0], [-3.83, 0.92, 42.92], [-7.0, 4.57, 41.15], [-4.52, 4.57, 41.08], [-4.51, 0.92, 40.89], [-6.66, 0.92, 40.8], [-1.39, 6.39, 39.95], [-1.39, 2.76, 39.95], [-3.7, 6.53, 39.87], [-3.7, 2.61, 39.86], [-6.86, 6.27, 37.83], [-6.87, 2.82, 37.85], [-4.57, 6.39, 37.73], [-4.57, 2.76, 37.73], [-3.45, 4.58, 36.84], [-7.67, 4.54, 36.87], [-7.74, 0.88, 36.56], [-3.78, 0.93, 36.58], [-6.89, 4.48, 34.89], [-4.44, 4.51, 34.61], [-4.42, 0.94, 34.55], [-6.58, 0.86, 34.35], [-1.45, 6.45, 33.87], [-1.48, 2.99, 33.52], [-3.66, 6.56, 33.49], [-3.69, 2.54, 33.4]], "largest_force_eV_per_A": 0.033}, "run_times": ["structure search with the learned potential PET-MAD and D3 (180 atoms): 254 s on 16 vCPUs (Intel Xeon).", "r²SCAN+rVV10 potentials and edges of a bulk crystal in our DFT code, 2 runs (8 to 16 atoms): 6 to 19 s each on 16 vCPUs (AMD EPYC, Intel Xeon).", "HSE06 band edges of a bulk crystal in our DFT code, 2 runs (8 to 16 atoms): 22 to 23 s each on 16 vCPUs (AMD EPYC, Intel Xeon).", "r²SCAN+rVV10 relaxation of a slab in our DFT code, 3 runs (84 to 180 atoms): 107 to 609 s each on 16 vCPUs (AMD EPYC, Intel Xeon).", "r²SCAN+rVV10 single point of a slab in our DFT code, 3 runs (84 to 180 atoms): 78 to 604 s each on 16 vCPUs (AMD EPYC, Intel Xeon)."]}